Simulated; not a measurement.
{"reaction": "Si(OCH3)3(CH2CH2CH3) + SiCl(OSiH3)3 → SiCl(OCH3)2(CH2CH2CH3) + Si(OCH3)(OSiH3)3", "site": "SiCl(OSiH3)3 stands for a chloride. The surface is silica.", "what": "Exchange. It breaks Si–O and Si–Cl, and makes Si–Cl and Si–O.", "about": "In area-selective deposition, unwanted growth often starts at a few sites or flaws of the surface that should stay bare. This is one first reaction at such a site, of a precursor, a fragment of one, an inhibitor, a co-reactant or a by-product. The second reactant is a small molecule that stands for one site of a surface, and its other groups only cap the bonds that would go on into the solid. It's free in the gas, so it lacks the solid's stiffness, crowding and neighbouring sites, and a cap that bends round and binds can set a value or a trend. Each molecule is taken as a monomer, though some dimerise, as many of Al's do. The entropies and rates are those of two free molecules, so they don't give a chance of sticking to a surface. The reaction was listed by rule, so the same pair may react faster in another way, and its molecules may never have been made. A complex may be held by a cap, and needn't be the lowest. Formulas show which atoms were joined at the start, and no multiple bonds.", "method": {"program": "PySCF 2.15.1, in Gaussian basis sets with density fitting. Elements beyond Kr have scalar-relativistic core potentials, and lighter ones no relativity.", "search": "The learned potential OrbMol-v2 searched each molecule's shapes, conformers and spins. It sought the path from random guesses with the bonds half made, and by drawing the free molecules together, and followed each saddle down on both sides. Isomers of one complex are taken to interconvert freely.", "structures": "The lowest few forms of each molecule and the lowest path's saddles were relaxed in ωB97X-D3(BJ), in def2-TZVP with def2-SVP on C and H. So were that path's intermediates, and the reactants' complex and the deepest one where the potential binds them by over 34 kJ/mol, in one whole spin. That functional also gave the harmonic vibrations (by finite differences), the dipoles, the Mayer bond orders and the Hirshfeld charges, whose free atoms are spherical, spin-restricted Hartree–Fock ones.", "energies": "Single points on those structures in def2-TZVPD, with no counterpoise correction. ωB97M-V is the main method, and each molecule has the spin that is lowest in it. Open shells are unrestricted, and so is a singlet saddle, pair's complex or molecule with a partly filled d shell, where ωB97X-D3(BJ) finds that lower. Those states were tested for stability only in that functional, from which the others start. The d⁰ molecules of Cr, Ru and Os were tested too, unless a doubt says otherwise, but are taken as open shells only where all four functionals prefer that by 8 kJ/mol or more, since exact exchange favours it. Other singlet molecules are restricted and untested. r²SCAN has no exact exchange, and usually puts barriers too low. Spin–orbit coupling is left out, but for the levels of free O, OH and halogen atoms, which are from separate first-order PBE0 runs in our DFT code.", "thermal_terms": "Ideal gases at 1 bar, of rigid rotors with unscaled harmonic vibrations, each in one conformer. The entropy of modes under about 100 cm⁻¹ is damped by Grimme's formula. All the methods share these terms."}, "known_errors": ["Against measurements on small molecules, ωB97M-V missed three of our five marks. Its reaction enthalpies are off by 7 kJ/mol on average (8%) in 27 cases with no transition metal, which passed, and by 20 (24%) in 14 with one, which missed. Its 16 rates of abstraction are off threefold on average, which passed. Its 12 other rates are off twentyfold, and their changes between like cases by 106%, which missed. The worst are its only two of transition metals: Ti(NMe2)4 with NH3 is ten million times too slow, for no known reason, and Fe(CO)4 with H2, which changes spin, 20,000 times too fast. Its 20 activation energies are off by 7 kJ/mol (42%), which missed. In that order CCSD(T), which lacks that Ti case, is off by 6%, 16%, elevenfold, eightfold and 21%. Four more cases have no calculated rate. Nearly all the rates are of silanes and germanes, and none is of Mo, W, Ru, Rh or Ir, nor of an exchange between centres, a silylation, an addition to an oxo or a transfer of O.", "In 47 random cases with a rate, most of them small, a separate search from other random starts gave one over ten times higher in 1 (2%), by 300,000 times, and over ten times lower in 2.", "DFT refines only the potential's lowest saddle for a stage, unless that fails. ", "No site's model was checked against a measurement on a surface. So a small difference between two sites may be chance."], "molecules": {"Si(OCH3)3(CH2CH2CH3)": {"spin": "singlet", "reacting_bonds": ["Si–O 1.64 Å, order 1.21"], "charges_e": ["Si +0.51"], "dipole_D": 1.36, "symmetry_number": 1}, "SiCl(OSiH3)3": {"spin": "singlet", "reacting_bonds": ["Si–Cl 2.06 Å, order 1.12"], "charges_e": ["Si +0.57"], "dipole_D": 0.12, "symmetry_number": 3}, "SiCl(OCH3)2(CH2CH2CH3)": {"spin": "singlet", "reacting_bonds": ["Si–Cl 2.07 Å, order 1.10"], "charges_e": ["Si +0.47"], "dipole_D": 1.16, "symmetry_number": 1}, "Si(OCH3)(OSiH3)3": {"spin": "singlet", "reacting_bonds": ["Si–O 1.62 Å, order 1.24"], "charges_e": ["Si +0.60"], "dipole_D": 1.13, "symmetry_number": 1}}, "reaction_enthalpy_at_298_K_kJ_mol": {"ωB97M-V": -15.5, "PW6B95-D3(BJ)": -15.0, "PBE0-D3(BJ)": -16.9, "r²SCAN-D4": -16.8, "range": "1.9 kJ/mol, 12% of their mean size", "signs": "agree"}, "of_which_zero_point_kJ_mol": 0.1, "reaction_entropy_at_298_K_J_mol_K": 10.3, "ωB97M-V_reaction_free_energy_at_1_bar_kJ_mol": {"100 °C": -19.3, "200 °C": -20.2, "300 °C": -21.1, "400 °C": -21.9}, "paths": [{"whole_spin": "singlet", "tries": 272, "path": "The lowest found, which DFT didn't confirm whole, so it has no rate. A lower one may exist.", "stages": [{"no_saddle_in_DFT": "The potential has one between the reactants' complex and the products' complex. Its run crashed, or ran out of time or memory."}], "lowest_complexes_found": [{"what": "the products' complex", "enthalpy_over_the_free_reactants_at_298_K_kJ_mol": {"ωB97M-V": -48.5, "PW6B95-D3(BJ)": -53.0, "PBE0-D3(BJ)": -45.9, "r²SCAN-D4": -43.9, "range": "9.1 kJ/mol, 19% of their mean size", "signs": "agree"}, "entropy_at_298_K_J_mol_K": -207.8, "parting": ["Si–O 3.54 Å, order 0.00", "Si–Cl 4.14 Å, order 0.00"], "forming": ["Si–Cl 2.08 Å, order 1.06", "Si–O 1.63 Å, order 1.19"], "charge_on_the_first_reactants_atoms_e": 0.08}, {"what": "the reactants' complex", "enthalpy_over_the_free_reactants_at_298_K_kJ_mol": {"ωB97M-V": -39.9, "PW6B95-D3(BJ)": -39.8, "PBE0-D3(BJ)": -35.5, "r²SCAN-D4": -34.4, "range": "5.5 kJ/mol, 15% of their mean size", "signs": "agree"}, "entropy_at_298_K_J_mol_K": -207.7, "parting": ["Si–O 1.65 Å, order 1.10", "Si–Cl 2.06 Å, order 1.10"], "forming": ["Si–Cl 4.87 Å, order 0.00", "Si–O 3.33 Å, order 0.00"], "charge_on_the_first_reactants_atoms_e": 0.1}]}], "doubts": ["Some of these results are doubtful; see the notes after them."], "notes_on_the_results": {"doubts": ["On the potential the singlet saddle's descent towards the reactants stops in a strained form, about 54 kJ/mol over them. The way between the two wasn't sought, so the barrier may be higher.", "On the potential the singlet saddle's descent towards the products stops in a strained form, about 67 kJ/mol over them. The way between the two wasn't sought, so the barrier may be higher."]}, "run_times": ["search over shapes, conformers and spins, with the learned potential OrbMol-v2 (26 atoms): 118 s on 16 vCPUs (AMD EPYC).", "ωB97X-D3(BJ) relaxations and vibrations, and single points in four functionals, in PySCF, 2 runs (22 to 26 atoms): 1,588 to 1,726 s each on 8 vCPUs (AMD EPYC).", "search over shapes, conformers and spins, with the learned potential OrbMol-v2, 3 runs (17 to 22 atoms): 50 to 102 s each on 4 vCPUs (AMD EPYC, Intel Xeon).", "ωB97X-D3(BJ) relaxations and vibrations, and single points in four functionals, in PySCF, 2 runs (17 to 21 atoms): 846 to 1,387 s each on 16 vCPUs (AMD EPYC).", "search for a reaction's path, with the learned potential OrbMol-v2 (43 atoms): 4,583 s on 16 vCPUs (AMD EPYC).", "a saddle search in PySCF, with no result as it passed its time limit: 60,004 s on 32 vCPUs (AMD EPYC).", "a saddle search in PySCF, with no result as it passed its time limit: 60,004 s on 60 vCPUs (AMD EPYC).", "ωB97X-D3(BJ) relaxation of a complex, its vibrations, and single points in four functionals, in PySCF, 2 runs (43 atoms): 12,853 to 17,228 s each on 32 vCPUs (AMD EPYC).", "search for a reaction's path, with the learned potential OrbMol-v2 (43 atoms): 2,723 s on 32 vCPUs (AMD EPYC)."]}